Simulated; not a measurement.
{"property": "how strain changes a point defect's energies", "host": "germanium", "formula": "Ge", "defect": "Al on a site of Ge paired with S on a site of Ge", "symbol": "Al_Ge–S_Ge", "method": "Plane-wave PAW DFT, in a supercell of 256 sites with one k-point away from Γ, Gaussian smearing of 0.01 eV and no symmetry, at 0 K and without vibrations, dispersion or spin–orbit coupling. Each charge starts from its own lowest site, structure and spin, which a search of many sites, rebonded shapes and random moves had found in r²SCAN and HSE06, without strain and with an older build. HSE06 relaxed the atoms to 0.005 eV/Å without strain, and to 0.01 at each strain of the series. DD-r²SCAN and r²SCAN each moved the atoms again, without strain. Each method has its own lattice and elastic constants, and its cutoff's middle is 390 eV in HSE06, 450 eV in DD-r²SCAN and 450 eV in r²SCAN. DD-r²SCAN is a dielectric-dependent global hybrid on r²SCAN, whose 5.8% of exact exchange is the inverse of r²SCAN's optical permittivity. Each relaxed cell was searched for lower electronic states, with an open shell's net spin held. A strained one starts from the unstrained structure and magnetic order, so another form may come lower under strain. Dipoles come from the stress less the perfect supercell's, averaged over the defect's own symmetry. Charged formation energies have Kumagai and Oba's correction, with r²SCAN's static permittivity and its slope in the strain. Their dipoles take the band edge's own slope, in place of the program's estimated offset.", "known_error": "Against measurements, and as a share of their mean size, HSE06 missed the volumes of 12 dopants in Si, Ge, GaAs and diamond by 20% on average, the pressure shifts of 16 levels in Si, Ge, GaAs and InP by 19%, and the traceless dipoles of 6 defects in Si and diamond by 26%, with every clear sign right. Most of those levels' shifts are largely the band's own. No other host was checked, and so no oxide or nitride.", "definitions": "Strain and stress are positive in tension. The conventional cell's a lies along x and its b in the plane of x and y, and tensors are listed as xx, yy, zz, yz, xz and xy. The elastic dipole is minus the formation energy's slope in the strain, with the atoms' chemical potentials fixed. The relaxation volume is that energy's slope in the pressure, where 1 Å³ is 6.24 meV/GPa. It's the crystal's change of volume at a fixed number of sites. An atom's listed neighbours are only its nearest, and may leave out bonds that are over about a tenth longer. A charged defect's values depend on where its electrons go, and have the Fermi level tied to the valence band's top unless they name the conduction band. Where a strain splits either edge, dipoles and slopes take its mean, while the series takes the highest valence state and the lowest conduction one. Germanium's gap and conduction edge are taken at L, as in the real crystal, though a method can put Γ lower. Under biaxial strain the crystal is a film on the named plane with a free face, and under uniaxial stress a bar along the named direction with free sides, both by linear elasticity. Slopes are for the printed orientation under each equivalent plane or direction. The series takes at each sign the one that lowers the energy most, as if the defect could turn. Each charge is oriented and turned by itself, so the difference of two charges' printed slopes needn't be a level's.", "notes": ["In this host relaxation volumes, and the slopes that follow from them, depend on the supercell's size. In r²SCAN a larger supercell changed 9 of 13 tested states' relaxation volumes in this host by 12 to 36%."], "host_crystal": {"space_group": "Fd-3m", "a_b_c_Å": {"HSE06": [5.686, 5.686, 5.686], "DD-r²SCAN": [5.667, 5.667, 5.667], "r²SCAN": [5.676, 5.676, 5.676]}, "volume_per_atom_Å3": {"HSE06": 22.98, "DD-r²SCAN": 22.75, "r²SCAN": 22.86}, "bulk_modulus_GPa": {"HSE06": 72, "DD-r²SCAN": 74, "r²SCAN": 72}, "elastic_constants_in_HSE06_GPa": {"C11": 128, "C12": 44, "C44": 68}, "band_gap_eV": {"HSE06": 0.74, "DD-r²SCAN": 0.67, "r²SCAN": 0.43}, "gap_under_pressure_meV_per_GPa": {"HSE06": 50.6, "DD-r²SCAN": 48.3, "r²SCAN": 46.5}, "dipole_to_add_per_unit_charge_for_the_conduction_band_in_HSE06_eV": [3.7, 3.7, 3.7, 0.0, 0.0, 0.0]}, "states": [{"charge": 1, "net_spin_μB": 0, "structure_in_HSE06": {"point_group_within_0.04_Å": "3m", "in_words": "One S has 1 Al at 2.46 Å and 3 Ge at 2.52 Å, and lies on a site of Ge, which in the perfect crystal has 4 neighbours at a mean 2.46 Å. One Al has 1 S at 2.46 Å and 3 Ge at 2.47 Å, and lies on a site of Ge, which in the perfect crystal has 4 neighbours at a mean 2.46 Å.", "nearest_atoms_Å": ["S 0.71 0.71 0.71", "Al -0.71 -0.71 -0.71", "Ge 0.69 -2.15 -2.15", "Ge -2.15 0.69 -2.15", "Ge -2.15 -2.15 0.69", "Ge 2.14 2.14 -0.80", "Ge 2.14 -0.80 2.14", "Ge -0.80 2.14 2.14"]}, "Bader_charges_and_volumes_in_HSE06": "S -1.04 e and 28.1 Å³; Al +1.93 e and 8.7 Å³", "elastic_dipole_eV": {"HSE06": [0.9, 0.9, 0.9, -0.6, -0.6, -0.6], "DD-r²SCAN": [1.1, 1.1, 1.1, -0.6, -0.6, -0.6], "r²SCAN": [1.2, 1.2, 1.2, -0.6, -0.6, -0.6]}, "relaxation_volume_Å3": {"HSE06": 1.9, "DD-r²SCAN": 2.4, "r²SCAN": 2.6}, "relaxation_volume_with_the_Fermi_level_at_the_conduction_band_Å3": {"HSE06": 10.0, "DD-r²SCAN": 10.2, "r²SCAN": 10.0}, "slopes_of_the_formation_energy": {"meV_per_%_of_biaxial_strain": {"(0 0 1), (0 1 0), (1 0 0)": {"HSE06": -11, "DD-r²SCAN": -15, "r²SCAN": -15}}, "meV_per_%_of_strain_under_uniaxial_stress": {"[1 1 0], [0 1 1], [1 0 1]": {"HSE06": 0, "DD-r²SCAN": -1, "r²SCAN": -1}, "[1 -1 0], [1 0 -1], [0 1 -1]": {"HSE06": -11, "DD-r²SCAN": -13, "r²SCAN": -14}}}}, {"charge": 0, "net_spin_μB": 1, "structure_in_HSE06": {"point_group_within_0.04_Å": "3m", "in_words": "One S has 1 Al at 2.43 Å and 3 Ge at 2.53 Å, and lies on a site of Ge, which in the perfect crystal has 4 neighbours at a mean 2.46 Å. One Al has 1 S at 2.43 Å and 3 Ge at 2.47 Å, and lies on a site of Ge, which in the perfect crystal has 4 neighbours at a mean 2.46 Å. The largest moments, in μB, are 0.10 on Ge, 0.10 on Ge and 0.10 on Ge.", "nearest_atoms_Å": ["S -0.70 -0.70 0.70", "Al 0.70 0.70 -0.70", "Ge 2.15 -0.67 -2.16", "Ge -0.67 2.15 -2.16", "Ge 2.15 2.15 0.67", "Ge 0.85 -2.11 2.11", "Ge -2.11 0.85 2.11", "Ge -2.11 -2.11 -0.85"]}, "Bader_charges_and_volumes_in_HSE06": "S -1.02 e and 28.0 Å³; Al +1.94 e and 8.5 Å³", "elastic_dipole_eV": {"HSE06": [2.1, 2.1, 2.1, 2.0, 2.0, -2.0], "DD-r²SCAN": [2.3, 2.3, 2.3, 2.1, 2.1, -2.1], "r²SCAN": [2.4, 2.4, 2.4, 2.1, 2.1, -2.1]}, "relaxation_volume_Å3": {"HSE06": 4.6, "DD-r²SCAN": 5.0, "r²SCAN": 5.4}, "slopes_of_the_formation_energy": {"meV_per_%_of_biaxial_strain": {"(0 0 1), (0 1 0), (1 0 0)": {"HSE06": -27, "DD-r²SCAN": -30, "r²SCAN": -32}}, "meV_per_%_of_strain_under_uniaxial_stress": {"[1 1 0], [1 0 -1], [0 1 -1]": {"HSE06": 7, "DD-r²SCAN": 7, "r²SCAN": 6}, "[1 -1 0], [0 1 1], [1 0 1]": {"HSE06": -34, "DD-r²SCAN": -37, "r²SCAN": -37}}}}, {"charge": -1, "net_spin_μB": 0, "structure_in_HSE06": {"point_group_within_0.04_Å": "m", "in_words": "One S has 1 Al at 2.35 Å and 2 Ge at 2.36 Å, and lies 1.04 Å from a site of Ge, which in the perfect crystal has 4 neighbours at a mean 2.46 Å. One Al has 1 S at 2.35 Å and 3 Ge at 2.46 to 2.48 Å, and lies on a site of Ge, which in the perfect crystal has 4 neighbours at a mean 2.46 Å.", "nearest_atoms_Å": ["S -0.42 -1.01 0.42", "Al 0.42 1.01 -0.42", "Ge -2.40 -1.87 -0.54", "Ge 0.54 -1.87 2.40", "Ge 1.89 -0.31 -1.89", "Ge -1.02 2.48 -1.80", "Ge 1.80 2.48 1.02"]}, "Bader_charges_and_volumes_in_HSE06": "S -1.12 e and 26.4 Å³; Al +1.96 e and 8.3 Å³", "elastic_dipole_eV": {"HSE06": [0.8, 2.5, 0.8, 4.9, -2.8, -4.9], "DD-r²SCAN": [1.2, 2.8, 1.2, 5.0, -3.1, -5.0], "r²SCAN": [1.4, 2.7, 1.4, 4.9, -3.1, -4.9]}, "relaxation_volume_Å3": {"HSE06": 2.9, "DD-r²SCAN": 3.8, "r²SCAN": 4.1}, "relaxation_volume_with_the_Fermi_level_at_the_conduction_band_Å3": {"HSE06": -5.2, "DD-r²SCAN": -3.9, "r²SCAN": -3.4}, "slopes_of_the_formation_energy": {"meV_per_%_of_biaxial_strain": {"(0 0 1), (1 0 0)": {"HSE06": -27, "DD-r²SCAN": -32, "r²SCAN": -32}, "(0 1 0)": {"HSE06": 2, "DD-r²SCAN": -6, "r²SCAN": -8}}, "meV_per_%_of_strain_under_uniaxial_stress": {"[1 1 0], [0 1 -1]": {"HSE06": 37, "DD-r²SCAN": 36, "r²SCAN": 34}, "[1 -1 0], [0 1 1]": {"HSE06": -63, "DD-r²SCAN": -67, "r²SCAN": -65}, "[1 0 -1]": {"HSE06": -28, "DD-r²SCAN": -34, "r²SCAN": -35}, "[1 0 1]": {"HSE06": 30, "DD-r²SCAN": 29, "r²SCAN": 28}}}}], "levels": [{"transition": "(+1/0)", "above_the_valence_band_eV": {"HSE06": 0.47, "DD-r²SCAN": 0.36, "r²SCAN": 0.2}, "growth_of_its_distance_from_the_valence_band_meV_per_GPa": {"HSE06": 17, "DD-r²SCAN": 16, "r²SCAN": 18}, "growth_of_its_distance_from_the_conduction_band_meV_per_GPa": {"HSE06": 34, "DD-r²SCAN": 32, "r²SCAN": 29}}, {"transition": "(0/-1)", "notes": ["In r²SCAN it lies outside the gap."], "above_the_valence_band_eV": {"HSE06": 0.64, "DD-r²SCAN": 0.6, "r²SCAN": 0.51}, "growth_of_its_distance_from_the_valence_band_meV_per_GPa": {"HSE06": -10, "DD-r²SCAN": -7, "r²SCAN": -8}, "growth_of_its_distance_from_the_conduction_band_meV_per_GPa": {"HSE06": 61, "DD-r²SCAN": 56, "r²SCAN": 55}}], "agreement_of_the_methods": "Each of the defect's volumes and slopes has 3 methods. Of the 18 that aren't close to zero, they agree on every sign, and their range is a median 15% of the largest size. They agree on the order of the charges' volumes.", "series_in_HSE06": {"hydrostatic_pressure": {"volume_change_%": [-1.5, 0.0, 1.5], "pressure_GPa": [1.13, 0.0, -1.04], "band_gap_eV": [0.796, 0.74, 0.686], "charge_+1": {"change_in_formation_energy_meV": [12, 0, -13], "the_same_at_the_conduction_band_meV": [67, 0, -68], "mean_distance_from_S_to_its_1_nearest_Al_Å": [2.447, 2.461, 2.476], "mean_distance_from_Al_to_its_1_nearest_S_Å": [2.447, 2.461, 2.476]}, "charge_0": {"change_in_formation_energy_meV": [29, 0, -33], "mean_distance_from_S_to_its_1_nearest_Al_Å": [2.417, 2.431, 2.445], "mean_distance_from_Al_to_its_1_nearest_S_Å": [2.417, 2.431, 2.445]}, "charge_-1": {"change_in_formation_energy_meV": [16, 0, -24], "mean_distance_from_S_to_its_1_nearest_Al_Å": [2.338, 2.349, 2.359], "mean_distance_from_Al_to_its_1_nearest_S_Å": [2.338, 2.349, 2.359]}, "(+1/0)_above_the_valence_band_eV": [0.488, 0.471, 0.451], "(0/-1)_above_the_valence_band_eV": [0.624, 0.637, 0.646]}, "biaxial_strain_on_(0 0 1)_unless_another_is_named": {"strain_%": [-2.0, -1.0, 0.0, 1.0, 2.0], "stress_GPa": [-3.05, -1.47, 0.0, 1.36, 2.62], "volume_change_per_unit_strain": 1.3, "band_gap_eV": [0.715, 0.735, 0.74, 0.598, 0.45], "rise_of_the_valence_top_beyond_its_mean_slope_meV": [101, 48, 0, 91, 179], "what_spin–orbit_coupling_would_add_to_that_rise_meV": [1, 0, 0, -35, -54], "charge_+1": {"change_in_formation_energy_meV": [106, 55, 0, 76, 141], "the_same_at_the_conduction_band_meV": [80, 49, 0, -67, -149], "mean_distance_from_S_to_its_1_nearest_Al_Å": [2.435, 2.447, 2.461, 2.474, 2.486], "mean_distance_from_Al_to_its_1_nearest_S_Å": [2.435, 2.447, 2.461, 2.474, 2.486]}, "charge_0": {"change_in_formation_energy_meV": [-1, 17, 0, -35, -86], "mean_distance_from_S_to_its_1_nearest_Al_Å": [2.397, 2.42, 2.431, 2.444, 2.457], "mean_distance_from_Al_to_its_1_nearest_S_Å": [2.397, 2.42, 2.431, 2.444, 2.457]}, "charge_-1": {"plane": ["(0 1 0)", "(0 1 0)", null, "(0 0 1)", "(0 0 1)"], "change_in_formation_energy_meV": [-169, -64, 0, -127, -268], "mean_distance_from_S_to_its_1_nearest_Al_Å": [2.345, 2.349, 2.349, 2.363, 2.377], "mean_distance_from_Al_to_its_1_nearest_S_Å": [2.345, 2.349, 2.349, 2.363, 2.377]}, "(+1/0)_above_the_valence_band_eV": [0.364, 0.433, 0.471, 0.359, 0.244], "(0/-1)_above_the_valence_band_eV": [0.468, 0.555, 0.637, 0.545, 0.455], "notes": ["At +2%, (0/-1) lies in the conduction band, so the charge -1 isn't stable in the gap there, though the supercell holds it."]}, "uniaxial_stress_along_[1 1 0]_unless_another_is_named": {"strain_%": [-1.0, 0.0, 1.0], "stress_GPa": [-1.42, 0.0, 1.35], "volume_change_per_unit_strain": 0.64, "band_gap_eV": [0.639, 0.74, 0.616], "rise_of_the_valence_top_beyond_its_mean_slope_meV": [68, 0, 44], "what_spin–orbit_coupling_would_add_to_that_rise_meV": [-27, 0, -12], "charge_+1": {"direction": ["[1 1 0]", null, "[1 -1 0]"], "change_in_formation_energy_meV": [66, 0, 30], "the_same_at_the_conduction_band_meV": [-36, 0, -94], "mean_distance_from_S_to_its_1_nearest_Al_Å": [2.448, 2.461, 2.459], "mean_distance_from_Al_to_its_1_nearest_S_Å": [2.448, 2.461, 2.459]}, "charge_0": {"direction": ["[1 1 0]", null, "[1 -1 0]"], "change_in_formation_energy_meV": [-15, 0, -46], "mean_distance_from_S_to_its_1_nearest_Al_Å": [2.42, 2.431, 2.43], "mean_distance_from_Al_to_its_1_nearest_S_Å": [2.42, 2.431, 2.43]}, "charge_-1": {"direction": ["[1 1 0]", null, "[1 -1 0]"], "change_in_formation_energy_meV": [-108, 0, -112], "mean_distance_from_S_to_its_1_nearest_Al_Å": [2.337, 2.349, 2.351], "mean_distance_from_Al_to_its_1_nearest_S_Å": [2.337, 2.349, 2.351]}, "(+1/0)_above_the_valence_band_eV": [0.39, 0.471, 0.394], "(0/-1)_above_the_valence_band_eV": [0.543, 0.637, 0.57]}}, "run_times": ["HSE06 relaxation and search for lower states of the perfect supercell, in the DFT code (256 atoms): 84 s on one H200.", "HSE06 relaxation and search for lower states, in the DFT code, 3 runs (256 atoms): 93 to 134 s each on one H100.", "HSE06 relaxations and searches for lower states under strain of the perfect supercell, in the DFT code, 5 runs (256 atoms): 146 to 286 s each on one H200.", "HSE06 relaxations and searches for lower states under strain, in the DFT code, 3 runs (256 atoms): 658 to 790 s each on one H100.", "DD-r²SCAN relaxation and search for lower states of the perfect supercell, in the DFT code (256 atoms): 108 s on one H200.", "DD-r²SCAN relaxation and search for lower states, in the DFT code, 3 runs (256 atoms): 115 to 153 s each on one H100.", "r²SCAN relaxation and search for lower states of the perfect supercell, in the DFT code (256 atoms): 252 s on 32 vCPUs (AMD EPYC).", "r²SCAN relaxation and search for lower states, in the DFT code, 3 runs (256 atoms): 591 to 1,676 s each on 32 vCPUs (AMD EPYC 9755)."]}